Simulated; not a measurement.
{"series": "Paramagnetic pairs with B on a site of Si in silicon, at the charge 0", "what_changes": "its partner (a small v is a vacancy)", "about": "These values are gathered from the members' own records, and the series may have further members that aren't given here. A pair of members is compared in the methods that have both. The methods disagree on it if two put it in opposite orders, each by more than any stated margin, and it's otherwise too close to tell if one is within that margin. Signs are counted likewise. A percentage is null where the mean size is within the margin. Agreement between methods doesn't show that they're right.", "quantities": [{"quantity": "the principal hyperfine coupling of ²⁹Si, for the shell and along the axis where it's largest in HSE06, in MHz", "methods_and_checks": ["These are calculated by DFT in VASP, in HSE06, a dielectric-dependent PBE0, r²SCAN and PBEsol, all at HSE06's static structure, with no spin–orbit coupling. Even in the hybrids, a small isotropic part can be off by tens of per cent or more for that reason, as each record's tests on radicals show. Each cell has one k-point. For the same spin density a coupling goes as 1/S. Against measured couplings, HSE06's median error in size was 7% for nuclei other than transition-metal guests' own, which passed our check, and 39% for those, which missed it: d³ and d⁵ ions were too small, and the d⁷ and d⁸ ions of Co, Ni and Cu too large."], "members": [{"member": "Au_Si, S = 1", "note": "another state is close; its own record has a further note. The energy changes little in HSE06 as the spin is shared otherwise among its atoms, so a real centre may share it otherwise, or show an average.", "HSE06": -113.0, "DD-PBE0": -100.0, "r²SCAN": -113.0, "PBEsol": -86.8}, {"member": "C_i, S = 1/2", "HSE06": -140.0, "DD-PBE0": -136.0, "r²SCAN": -143.0, "PBEsol": -129.0}, {"member": "Co_i, S = 1", "note": "In PBEsol this coupling differs between the one k-point and a mesh by 10% of the larger.", "HSE06": -13.6, "DD-PBE0": -15.3, "r²SCAN": -14.5, "PBEsol": -14.7}, {"member": "Cr_i, S = 5/2", "HSE06": 9.3, "DD-PBE0": 8.43, "r²SCAN": 7.98, "PBEsol": 6.32}, {"member": "Fe_i, S = 3/2", "note": "In PBEsol this coupling differs between the one k-point and a mesh by 16% of the larger.", "HSE06": -17.1, "DD-PBE0": -19.8, "r²SCAN": -20.6, "PBEsol": -18.2}, {"member": "Mn_i, S = 2", "note": "In PBEsol this coupling differs between the one k-point and a mesh by 17% of the larger.", "HSE06": 15.9, "DD-PBE0": 12.5, "r²SCAN": 10.9, "PBEsol": 11.7}, {"member": "Ni_i, S = 1/2", "note": "no value for DD-PBE0, r²SCAN and PBEsol, whose state differs from HSE06's; the PAW file's error in its metal's a is large", "HSE06": -29.7}, {"member": "Pt_Si, S = 1/2", "note": "In PBEsol this coupling differs between the one k-point and a mesh by 11% of the larger.", "HSE06": -45.3, "DD-PBE0": -41.4, "r²SCAN": -47.5, "PBEsol": -38.9}, {"member": "S_Si, S = 1/2", "note": "its spin is spread widely", "HSE06": -39.4, "DD-PBE0": -33.3, "r²SCAN": -37.1, "PBEsol": -25.8}, {"member": "Se_Si, S = 1/2", "note": "its spin is spread widely. In PBEsol this coupling differs between the one k-point and a mesh by 19% of the larger.", "HSE06": -44.6, "DD-PBE0": -40.4, "r²SCAN": -54.0, "PBEsol": -34.3}, {"member": "Si_i, S = 1/2", "note": "never the lowest charge", "HSE06": -113.0, "DD-PBE0": -101.0, "r²SCAN": -119.0, "PBEsol": -87.0}, {"member": "Te_Si, S = 1/2", "note": "its one k-point may be rough; its spin is spread widely. In PBEsol this coupling differs between the one k-point and a mesh by 28% of the larger.", "HSE06": -24.3}, {"member": "Zn_Si, S = 1/2", "note": "another state is close; its own record has a further note; its spin is spread widely. The energy changes little in HSE06 as the spin is shared otherwise among its atoms, so a real centre may share it otherwise, or show an average. In PBEsol this coupling differs between the one k-point and a mesh by 20% of the larger.", "HSE06": -133.0, "DD-PBE0": -103.0, "r²SCAN": -112.0}, {"member": "v_Si, S = 1/2", "note": "In PBEsol this coupling differs between the one k-point and a mesh by 11% of the larger.", "HSE06": -401.0, "DD-PBE0": -351.0, "r²SCAN": -424.0, "PBEsol": -284.0}]}]}